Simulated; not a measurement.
{"property": "nucleation of a metal on a surface: a small cluster, flat against heaped", "metal": "Co", "atoms": 4, "substrate": "monolayer 1T-PtSe₂", "series": ["Co clusters on monolayer 1T-PtSe₂, by the number of atoms", "Clusters of 4 atoms on monolayer 1T-PtSe₂, by the metal", "Clusters of 4 Co atoms, by the substrate"], "slab": "It's one free-standing layer. Its cell has 48 atoms.", "method": "Plane-wave PAW DFT, with a dipole correction, a 2×2 k-mesh and 0.03 eV of Gaussian smearing, from which the energies are extrapolated to none. r²SCAN+rVV10 (cutoff 570 eV) chose the structures. PBEsol (420 eV) and rev-vdW-DF2 (420 eV) relaxed those again wherever they give a value, with no wider search. Each of these has its own lattice constant. HSE06+D3(BJ) (420 eV) gives single points on r²SCAN+rVV10's structures. In the DFT code each final energy had a search for lower electronic states with collinear spins, which doesn't try every magnetic order. There is no spin–orbit, zero-point or thermal term, and no vibrations were calculated. The free atom is in each method's lowest state, which needn't be the real atom's.", "search": "The learned potentials PET-MAD-S v1.6.0 and PET-OMat-S v1.0.0 (with D3) and a third one relaxed 542 random, grown and altered starts, some of them as deep as the lone adatom, and any that split or came within 4.3 Å of its periodic image was dropped. r²SCAN+rVV10 at 450 eV on a 1×1 k-mesh shifted off Γ began to relax 31 of their low structures, and went on with 13, of which 4 had the full settings. A potential also chose some of the relaxations' steps, but every structure here ends on DFT's own forces (at most 0.06 eV/Å, or 0.08 in the other relaxed methods). The lone adatom was relaxed from a structure that another search had found. The lone adatom was relaxed from a structure that another search had found.", "definitions": "A cluster is heaped if an atom sits on top of others, or stands over 1.2 Å above one and clearly further from the slab, so an upright one counts. Any other is called flat, and can be tilted, puckered or even three-dimensional. Either may be a saddle. One under which a bond of the slab has parted counts apart, as reacted. Reactions, alloying and defects weren't searched for. But for their difference, the energies are of the lower of flat and heaped, and a positive binding is a gain.", "known_errors": "This method missed our own marks against measurements. In r²SCAN+rVV10, dimers' binding on metals had a median error of 47% (0.09 eV; always guessing the measured median gives 34%), too strong in 6 of 14, with the right sign in 10 of 11 changes over 0.1 eV. Lone atoms' binding, nearly all on metals, had a median error of 26% (0.53 eV; always guessing the measured median gives 15%), too strong in 21 of 26, with the right sign in 48 of 62 changes over 0.1 eV. Whether the flat cluster of six is the lower gave the observed wetting in 50 of 59 pairs, and wrongly said 'wets' in 9 and 'does not wet' in 0, while guessing that metals alone are wetted gets 50. No nitride, silica or passivated face was among these. A search of twice the effort from another seed, on 25 random pairs of this sort, ended over 0.1 eV lower for 8 of 129 structures and as much higher for 1 (by at most 1.2 eV, or 11% of that one's binding against free atoms). It found 6 forms that the first hadn't, and missed 3. With a denser mesh (and a metal one layer thicker) or a wider sheet, the binding per atom of 12 clusters of four against free atoms moved by at most 0.09 eV (2%). Heaped less flat moved by at most 0.11 eV (10% of its mean size), but for one case whose new search missed the lowest heap, by 2.0 eV.", "doubts": ["Some of these results are doubtful; see the notes after them."], "note": "Its flat form's atoms differ in height by 1.1 Å, so that form isn't a level layer.", "energies_eV": {"heaped less flat, for the whole cluster (positive if flat is lower)": {"r²SCAN+rVV10": -0.34, "HSE06+D3(BJ)": 0.05}, "binding per atom, against lone adatoms": {"r²SCAN+rVV10": 0.31, "HSE06+D3(BJ)": 0.08}, "binding of the last atom, against a lone adatom": {"r²SCAN+rVV10": 0.61}, "energy per atom over the bulk metal": {"r²SCAN+rVV10": 2.06, "PBEsol": 2.1, "rev-vdW-DF2": 2.02}, "binding per atom, against free atoms": {"r²SCAN+rVV10": 2.84, "PBEsol": 3.72, "rev-vdW-DF2": 3.15, "HSE06+D3(BJ)": 2.07}, "binding against two clusters, of 2 and 2 atoms": {"r²SCAN+rVV10": 1.56, "PBEsol": 2.02, "rev-vdW-DF2": 1.96, "HSE06+D3(BJ)": 1.11}}, "agreement_on_the_sign": {"heaped less flat, for the whole cluster (positive if flat is lower)": "too close to tell, as a value is within 0.05 eV of zero", "binding per atom, against lone adatoms": "all 2 methods agree"}, "changes_of_form": ["In PBEsol the flat cluster reacted with the surface.", "In rev-vdW-DF2 the flat cluster reacted with the surface.", "Of the heaped structures that r²SCAN+rVV10 followed, 2 became flat and 4 reacted with the surface. So the one that is given may be barely stable, or a saddle."], "reacted_over_the_lowest_intact_in_r²SCAN+rVV10_eV": -5.04, "structures_in_r²SCAN+rVV10": {"surface_cell_ang": [[14.74, 0.0], [7.37, 12.76]], "flat": {"shape": "planar", "raised_atoms": 0, "distances_between_neighbours_ang": [2.27, 2.36, 2.39, 2.4, 2.76], "each_atom's_nearest_in_the_slab_ang": ["Se 2.26, Se 2.36", "Se 2.31", "Se 2.34, Se 2.39", "Se 2.54, Se 2.78, Se 2.90"], "heights_over_the_clean_slab's_highest_atom_but_H_ang": [1.06, 2.16, 1.67, 1.72], "largest_move_of_a_slab_atom_but_H_ang": 0.65, "bader_charge_e": 1.22, "atoms'_Hirshfeld_moments_muB": [1.9, 2.1, 2.0, 2.2], "moment_of_the_cell_muB": 8.0, "highest_filled_and_lowest_empty_level_on_the_mesh_from_the_vacuum_eV": [-4.53, -4.38], "binding_within_the_cluster_lifted_off_and_frozen_eV": 6.77, "binding_of_that_frozen_cluster_to_the_slab_eV": 4.22, "distance_to_its_periodic_image_ang": 10.6, "atoms_from_its_middle_ang": ["Co -2.11 0.16 -0.59", "Co -0.26 -0.90 0.51", "Co 0.36 1.23 0.02", "Co 2.02 -0.49 0.07"], "nearest_slab_atoms_ang": ["Se -1.36 2.20 -1.23", "Se 0.11 -1.47 -1.70", "Se -3.48 -1.49 -1.59", "Se 2.04 1.92 -1.54", "Se 3.72 -1.38 -1.60", "Pt -3.58 0.70 -2.87", "Pt 0.15 0.81 -2.85"]}, "heaped": {"shape": "three-dimensional", "raised_atoms": 1, "distances_between_neighbours_ang": [2.3, 2.3, 2.32, 2.43, 2.43, 2.99], "each_atom's_nearest_in_the_slab_ang": ["Se 3.20", "Se 2.36, Se 2.38", "Se 2.32, Se 2.38", "Se 2.28, Se 2.37, Se 2.61"], "heights_over_the_clean_slab's_highest_atom_but_H_ang": [2.93, 1.38, 1.34, 1.04], "largest_move_of_a_slab_atom_but_H_ang": 0.38, "bader_charge_e": 1.14, "atoms'_Hirshfeld_moments_muB": [2.1, 1.7, 1.7, 1.6], "moment_of_the_cell_muB": 6.0, "highest_filled_and_lowest_empty_level_on_the_mesh_from_the_vacuum_eV": [-4.58, -4.32], "binding_within_the_cluster_lifted_off_and_frozen_eV": 6.81, "binding_of_that_frozen_cluster_to_the_slab_eV": 4.53, "distance_to_its_periodic_image_ang": 11.8, "atoms_from_its_middle_ang": ["Co -0.33 -0.07 1.26", "Co 1.18 0.71 -0.29", "Co 0.37 -1.58 -0.34", "Co -1.22 0.94 -0.63"], "nearest_slab_atoms_ang": ["Se -1.60 -1.14 -1.47", "Se 2.21 -0.90 -1.67", "Se 0.30 2.37 -1.76", "Se -3.20 2.27 -1.69", "Pt -1.47 1.34 -3.23", "Se 0.38 -3.97 -1.59", "Pt 0.34 -1.92 -3.06", "Pt 2.21 1.28 -3.03"]}, "reacted": {"shape": "planar", "distances_between_neighbours_ang": [2.36, 2.4, 2.54, 2.62], "each_atom's_nearest_in_the_slab_ang": ["Se 2.31, Se 2.35, Se 2.38", "Se 2.30, Se 2.34, Se 2.42", "Se 2.47, Se 2.49, Pt 2.58, Se 2.73, Pt 2.77, Pt 2.79", "Se 2.34, Se 2.38, Se 2.40, Pt 2.57"], "heights_over_the_clean_slab's_highest_atom_but_H_ang": [-0.69, -0.47, -0.58, -0.22], "slab_bonds_parted": {"Pt–Se": 6}, "largest_move_of_a_slab_atom_but_H_ang": 1.56, "bader_charge_e": 2.47, "atoms'_Hirshfeld_moments_muB": [2.1, 2.0, 2.2, 2.2], "moment_of_the_cell_muB": 10.0, "highest_filled_and_lowest_empty_level_on_the_mesh_from_the_vacuum_eV": [-5.22, -4.72], "distance_to_its_periodic_image_ang": 9.9, "atoms_from_its_middle_ang": ["Co -2.16 -0.69 -0.20", "Co -1.02 1.37 0.02", "Co 0.46 -0.69 -0.08", "Co 2.72 0.01 0.27"], "nearest_slab_atoms_ang": ["Se 0.99 1.41 1.14", "Se -1.04 -2.47 0.75", "Se -3.22 1.20 0.80", "Se 4.68 1.19 0.79", "Se -3.03 -1.09 -2.35", "Se 2.50 -2.33 0.68", "Se -1.07 2.39 -2.17", "Pt 2.07 0.02 -2.22", "Pt -0.64 0.02 -2.31", "Pt 0.77 3.32 -0.66", "Pt -2.97 -3.21 -0.85", "Pt 0.72 -3.36 -0.86", "Pt -2.98 3.25 -0.72", "Pt -4.83 0.03 -0.84", "Se 0.75 -1.86 -2.88", "Se -1.15 4.37 0.62", "Se -4.81 -2.11 0.47", "Se 4.36 -1.00 -2.22", "Se 2.56 2.36 -2.11"]}}, "states_in_HSE06+D3(BJ)": {"flat": {"moment_of_the_cell_muB": 8.0, "highest_filled_and_lowest_empty_level_on_the_mesh_from_the_vacuum_eV": [-4.44, -4.11]}, "heaped": {"moment_of_the_cell_muB": 7.5, "work_function_eV": 3.89}, "clean slab": {"band_edges_from_the_vacuum_on_a_3x3_mesh_through_Gamma_eV": [-6.08, -4.12]}, "D3's_part_of_heaped_less_flat_which_can_jump_with_coordination_eV": 0.06}, "lone_adatom": {"binding_against_the_free_atom_eV": {"r²SCAN+rVV10": 2.53, "HSE06+D3(BJ)": 1.99}, "in_r²SCAN+rVV10": {"each_atom's_nearest_in_the_slab_ang": ["Se 2.31, Se 2.45, Se 2.46, Pt 2.48"], "heights_over_the_clean_slab's_highest_atom_but_H_ang": [0.85], "largest_move_of_a_slab_atom_but_H_ang": 0.62, "bader_charge_e": 0.62, "atoms'_Hirshfeld_moments_muB": [2.1], "moment_of_the_cell_muB": 3.0, "highest_filled_and_lowest_empty_level_on_the_mesh_from_the_vacuum_eV": [-4.87, -4.55]}}, "free_atom's_unpaired_electrons": {"r²SCAN+rVV10": 3.0, "PBEsol": 3.0, "rev-vdW-DF2": 3.0, "HSE06+D3(BJ)": 3.0}, "bulk_metal_cohesive_energy_eV": {"r²SCAN+rVV10": 4.89, "PBEsol": 5.82, "rev-vdW-DF2": 5.17}, "fcc_Co_over_the_hcp_that_is_the_reference_eV": {"r²SCAN+rVV10": -0.04, "PBEsol": 0.02, "rev-vdW-DF2": 0.02}, "clean_slab_in_r²SCAN+rVV10": {"band_edges_from_the_vacuum_on_a_3x3_mesh_through_Gamma_eV": [-5.95, -4.36]}, "other_runs": "Those of the lone adatom, the clean slab and the other references are in this pair's record of two atoms, and each smaller cluster's in its own.", "notes_on_the_results": {"doubts": ["With 2, 3 and 4 Co a reacted structure lies lower in r²SCAN+rVV10, so the intact ones that the energies use are only metastable.", "The program questioned the state or energy of the heaped cluster in HSE06+D3(BJ) (dispersion_reference_change, excitonic_instability)."]}, "run_times": ["relaxations with a learned potential, and not DFT, 5 runs (52 atoms): 1 to 17 s each on one shared H100.", "search for a cluster's structures on the learned potential PET-MAD-S v1.6.0 (52 atoms): 394 s on 8 vCPUs (AMD EPYC).", "search for a cluster's structures on the learned potential PET-OMat-S v1.0.0 (52 atoms): 201 s on 8 vCPUs (AMD EPYC).", "r²SCAN+rVV10 points of a first look at a cluster, in the DFT code, 11 runs (52 atoms): 147 to 749 s each on 8 vCPUs (AMD EPYC, AMD EPYC 9755, Intel Xeon).", "r²SCAN+rVV10 points of a first look at a cluster (first steps chosen on PET-MAD-S v1.6.0, corrected to them), in the DFT code, 5 runs (52 atoms): 350 to 529 s each on 8 vCPUs (AMD EPYC, AMD EPYC 9755, Intel Xeon).", "r²SCAN+rVV10 points of a first look at a cluster (first steps chosen on PET-OMat-S v1.0.0, corrected to them), in the DFT code, 5 runs (52 atoms): 224 to 828 s each on 8 vCPUs (AMD EPYC, Intel Xeon).", "r²SCAN+rVV10 points that relax a cluster (first steps chosen on PET-MAD-S v1.6.0, corrected to them), in the DFT code (52 atoms): 1,979 s on 8 vCPUs (AMD EPYC 9755).", "r²SCAN+rVV10 points that relax a cluster, in the DFT code, 7 runs (52 atoms): 262 to 2,546 s each on 8 vCPUs (AMD EPYC, AMD EPYC 9755, Intel Xeon).", "r²SCAN+rVV10 points that relax a cluster (first steps chosen on PET-OMat-S v1.0.0, corrected to them), in the DFT code (52 atoms): 1,581 s on 8 vCPUs (AMD EPYC 9755).", "r²SCAN+rVV10 points that relax a cluster, with the search for lower states, in the DFT code, 4 runs (52 atoms): 1,454 to 4,489 s each on 16 vCPUs (AMD EPYC, AMD EPYC 9R45, Intel Xeon).", "search for a cluster's structures at the lone adatom's depth, on the learned potential PET-MAD-S v1.6.0 (52 atoms): 102 s on 16 vCPUs (AMD EPYC).", "search for a cluster's structures at the lone adatom's depth, on the learned potential PET-OMat-S v1.0.0 (52 atoms): 102 s on 16 vCPUs (AMD EPYC).", "r²SCAN+rVV10 points of a first look at a cluster (first steps chosen on PET-MAD-S v1.6.0, corrected to them), in the DFT code, 5 runs (52 atoms): 19 to 34 s each on one H100.", "r²SCAN+rVV10 points of a first look at a cluster (first steps chosen on PET-OMat-S v1.0.0, corrected to them), in the DFT code, 5 runs (52 atoms): 22 to 27 s each on one H100.", "r²SCAN+rVV10 points that relax a cluster (first steps chosen on PET-MAD-S v1.6.0, corrected to them), in the DFT code, 2 runs (52 atoms): 80 to 92 s each on one H100.", "r²SCAN+rVV10 points that relax a cluster (first steps chosen on PET-OMat-S v1.0.0, corrected to them), in the DFT code, 2 runs (52 atoms): 31 to 53 s each on one H100.", "PBEsol points that relax a cluster, with the search for lower states, in the DFT code, 3 runs (52 atoms): 785 to 1,385 s each on 16 vCPUs (AMD EPYC, AMD EPYC 9755, Intel Xeon).", "rev-vdW-DF2 points that relax a cluster, with the search for lower states, in the DFT code, 3 runs (52 atoms): 660 to 1,118 s each on 16 vCPUs (AMD EPYC, Intel Xeon).", "HSE06+D3(BJ) single point of a cluster on its slab, with the search for lower states, in the DFT code, 2 runs (52 atoms): 10,529 to 12,642 s each on 32 vCPUs (AMD EPYC 9755).", "r²SCAN+rVV10 single points of a cluster lifted off its slab, with the search for lower states, in the DFT code, 2 runs (4 atoms): 941 to 1,429 s each on 8 vCPUs (Intel Xeon)."]}